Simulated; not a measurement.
{"material": "F-43m CdTe(111)B on P6₃/mmc MoTe₂(0001)", "family": "junctions of semiconductors and insulators", "design": {"substrate": "MoTe2", "film": "CdTe", "fit": 1}, "method": "One abrupt interface between two stoichiometric slabs in vacuum, at 0 K, with the film strained to the substrate. Indices are on the axes of each space group's standard setting. Each crystal was relaxed beforehand in r²SCAN+rVV10 in VASP. The learned potential PET-MAD ranked its faces and endings, and with D3 chose the arrangement, and but for magnetic metals and some other magnets set the film's thinning and inner displacements and each slab's far face, which DFT holds as they are. r²SCAN+rVV10 in our DFT code (PAW, 480 eV, dipole correction) relaxed up to 6 Å on each side of the interface, and the same atoms of each slab alone, for up to three pairs of endings. The values are those of the pair with the highest work of separation less the cost of its two cuts, which is the potential's less what the bare slabs gain in DFT. Band edges are those of the unstrained bulk crystals in HSE06, plus any spin–orbit shift from r²SCAN in VASP, lined up by the atoms' potentials in each slab's middle, and followed to the interface along any field there.", "check_against_measurements": {"summary": "The valence offsets were compared with published measurements on 103 pairs, whatever face was measured, and the conduction offsets on 40, many of them derived from measured gaps. They were 0.91 and 0.93 eV off (root mean square). Half of the valence offsets were within 0.38 eV, but 19 missed by over 1 eV, and the worst by 3.9 eV. Sorted afterwards, those with a face that is said to be made neutral by a partly filled plane, or with a warning of a field, did no better than predicting no change, and those with a gap of over 6 eV were about 1.2 eV off. The work and the dipole are unchecked. About a fifth of the library was added after this comparison: most of its magnets, ordered alloys and semimetals, every crystal of over 24 atoms, and those with Pr, Nd or a noble gas.", "properties": {"valence offset": {"bar": "missed, with a mean error in a change of 0.92 eV, against a bar of 0.35 and 1.76 for predicting no change", "least_change_taken_as_resolved": "0.95 eV"}, "conduction offset": {"bar": "missed, with a mean error in a change of 0.70 eV, against a bar of 0.35 and 1.42 for predicting no change", "least_change_taken_as_resolved": "0.95 eV"}}}, "known_limit": "Our DFT code often warns that a k-mesh, which is shifted off Γ, lacks the crystal's symmetry. For 107 bulk crystals with that warning, the HSE06 gaps were within 0.1 eV of VASP's. Its effect on the slabs is untested.", "warnings": ["Nothing tests how far the two crystals would react in time, or whether this interface could be grown. Other faces, endings or oxygen contents can give very different values."], "caution": "Some of these results are doubtful; see the notes after them.", "substrate": {"formula": "MoTe2", "space_group": "P6_3/mmc", "lattice_lengths_A": [3.546, 3.546, 14.239], "face": "(0001)", "cells_in_the_ending": 1, "outer_planes_before_relaxing": "Te, Mo at 1.8 Å", "on_the_relaxed_bare_face": "each element's outermost atom lies at a depth of 0.0 Å for Te and 1.8 Å for Mo", "hse06_gap_eV": 1.21, "r2scan_rvv10_gap_without_spin_orbit_coupling_eV": 0.9, "spin_orbit_coupling_included": true, "bare_ionisation_energy_eV": 5.14, "bare_electron_affinity_eV": 3.93}, "film": {"formula": "CdTe", "space_group": "F-43m", "lattice_lengths_A": [6.527, 6.527, 6.527], "face": "(111)B", "cells_in_the_ending": 4, "outer_planes_before_relaxing": "Cd, Te₄ at 2.8 Å", "on_the_relaxed_bare_face": "each element's outermost atom lies at a depth of 0.0 Å for Cd and 0.8 Å for Te", "note": "The lattice lengths are the unstrained crystal's, and the bare levels the strained film's.", "hse06_gap_eV": 1.29, "r2scan_rvv10_gap_without_spin_orbit_coupling_eV": 1.17, "spin_orbit_coupling_included": true, "bare_ionisation_energy_eV": 5.28, "bare_electron_affinity_eV": 3.99}, "fit": "4 cells of CdTe(111)B on 7 of MoTe₂(0001), with [10-1] along [5-4-10], in 76.2 Å² and 132 atoms; the film is strained by +1.6% and +1.6% in the plane and −1.3% along its normal", "values": {"valence_offset_eV": 0.32, "conduction_offset_eV": 0.41, "work_of_separation_J_per_m2": 0.35, "shortest_distance_across_A": 2.85, "interface_dipole_eV": 0.46, "alignment": "staggered (type II), with the lower conduction edge in MoTe₂ and the higher valence edge in CdTe"}, "standard_errors": {}, "definitions": {"valence_offset_eV": "The film's valence edge less the substrate's.", "conduction_offset_eV": "The film's conduction edge less the substrate's.", "work_of_separation_J_per_m2": "The energy to part the interface into two relaxed slabs, with the film still strained.", "shortest_distance_across_A": "The shortest distance between an atom of the substrate and one of the film.", "interface_dipole_eV": "How far joining raises the film's levels against the substrate's, from where a common vacuum level puts them."}, "search": ["the learned potential PET-MAD, with D3's dispersion, relaxed 32 placings of 2 pairs of endings, and has a work of separation of 0.38 J/m² for this one", "MoTe₂ ends, before relaxing and in one cell of its face, in Te, Mo at 1.8 Å", "CdTe(111)B is made neutral by a partly filled outer plane, and ends, before relaxing and in 4 cells of its face, in Cd, Te₄ at 2.8 Å"], "other_endings": ["in the same DFT with CdTe ending in Te₃, Cd₄ at 0.9 Å, which ranks 0.27 J/m² behind: valence offset −0.78 eV, conduction offset −0.70 eV, dipole +0.01 eV and work of separation 0.21 J/m², with a bare ionisation energy of 5.93 eV for CdTe and Te–Te nearest across (its joined cell's furthest atom, of Cd, moved 0.64 Å)"], "bonding": "shortest distance across 2.85 Å (Cd–Te, the film's atom first); contacts within 1.17 times their covalent radii and 0.7 Å of both atoms' shortest: Cd–Te 1.3 per nm² at 2.85 Å", "structure": {"cell_A": [[-1.773, 9.212, 0.0], [-7.092, -6.142, 0.0], [0.0, 0.0, 60.48]], "symbols": "Te Mo Te Te Mo Te Te Mo Te Te Mo Te Te Mo Te Te Mo Te Te Mo Te Te Mo Te Te Mo Te Te Mo Te Te Mo Te Te Mo Te Te Mo Te Te Mo Te Te Mo Te Te Mo Te Te Mo Te Te Mo Te Te Mo Te Te Mo Te Te Mo Te Te Mo Te Te Mo Te Te Mo Te Te Mo Te Te Mo Te Te Mo Te Te Mo Te Cd Cd Cd Te Te Te Te Cd Cd Cd Cd Te Te Te Te Cd Cd Cd Cd Te Te Te Te Cd Cd Cd Cd Te Te Te Te Cd Cd Cd Cd Te Te Te Te Cd Cd Cd Cd Te Te Te Te Cd", "substrate_atoms": 84, "positions_from_the_learned_potential_A": [[-3.55, -2.05, 6.59], [-5.33, -1.02, 8.38], [-3.55, -2.05, 10.18], [-5.32, -1.02, 13.66], [-3.55, -2.05, 15.45], [-5.32, -1.02, 17.25], [-3.55, -2.05, 20.77], [-5.32, -1.02, 22.57], [-3.55, -2.05, 24.37], [-5.32, -1.03, 27.84], [-3.54, -2.05, 29.63], [-5.31, -1.04, 31.43], [-5.32, 1.02, 6.59], [-7.1, 2.05, 8.38], [-5.32, 1.02, 10.18], [-7.09, 2.05, 13.66], [-5.32, 1.02, 15.45], [-7.09, 2.05, 17.25], [-5.32, 1.02, 20.77], [-7.09, 2.05, 22.57], [-5.32, 1.02, 24.37], [-7.08, 2.04, 27.85], [-5.28, 1.01, 29.64], [-7.08, 2.04, 31.35], [-1.78, 1.02, 6.59], [-3.55, 2.05, 8.38], [-1.78, 1.02, 10.18], [-3.55, 2.05, 13.66], [-1.77, 1.02, 15.45], [-3.55, 2.05, 17.25], [-1.77, 1.02, 20.77], [-3.55, 2.05, 22.57], [-1.77, 1.02, 24.37], [-3.53, 2.04, 27.85], [-1.76, 1.02, 29.65], [-3.53, 2.04, 31.46], [-3.55, 4.09, 6.59], [-5.33, 5.12, 8.38], [-3.55, 4.09, 10.18], [-5.32, 5.12, 13.66], [-3.55, 4.09, 15.45], [-5.32, 5.12, 17.25], [-3.55, 4.09, 20.77], [-5.32, 5.12, 22.57], [-3.55, 4.09, 24.37], [-5.3, 5.12, 27.84], [-3.53, 4.09, 29.65], [-5.3, 5.13, 31.42], [-7.1, 4.09, 6.59], [-7.1, -4.09, 8.38], [-7.1, 4.09, 10.18], [-7.09, -4.09, 13.66], [-7.09, 4.09, 15.45], [-7.09, -4.09, 17.25], [-7.09, 4.09, 20.77], [-7.09, -4.09, 22.57], [-7.09, 4.09, 24.37], [-7.09, -4.09, 27.85], [-7.08, 4.12, 29.63], [-7.08, -4.1, 31.45], [-7.1, -2.05, 6.59], [-1.78, 5.12, 8.38], [-7.1, -2.05, 10.18], [-1.77, 5.12, 13.66], [-7.09, -2.05, 15.45], [-1.77, 5.12, 17.25], [-7.09, -2.05, 20.77], [-1.77, 5.12, 22.57], [-7.09, -2.05, 24.37], [-1.77, 5.11, 27.85], [-7.09, -2.05, 29.65], [-1.77, 5.11, 31.45], [-1.78, 7.17, 6.59], [-1.78, -1.02, 8.38], [-1.78, 7.16, 10.18], [-1.77, -1.02, 13.66], [-1.77, 7.17, 15.45], [-1.77, -1.02, 17.25], [-1.77, 7.17, 20.77], [-1.77, -1.02, 22.57], [-1.77, 7.17, 24.37], [-1.77, -1.02, 27.84], [-1.79, 7.15, 29.64], [-1.79, -1.02, 31.44], [-1.41, 2.93, 53.88], [-6.18, 4.59, 53.88], [-2.36, 7.9, 53.89], [-3.32, 5.15, 53.85], [-5.89, -2.29, 53.88], [-2.69, 0.49, 53.88], [-6.7, 1.88, 53.88], [-3.31, 5.14, 50.99], [-5.96, -2.52, 51.04], [-2.44, 0.53, 51.04], [-6.85, 2.06, 51.05], [-3.31, -2.03, 50.13], [-7.74, -0.49, 50.13], [-4.2, 2.58, 50.13], [-6.86, -5.1, 50.13], [-3.31, -2.03, 47.3], [-7.74, -0.49, 47.3], [-4.2, 2.58, 47.3], [-6.86, -5.1, 47.3], [-5.08, 0.02, 46.41], [-2.42, 7.7, 46.41], [-5.97, 4.63, 46.41], [-1.54, 3.09, 46.41], [-5.08, 0.02, 43.58], [-2.42, 7.7, 43.58], [-5.97, 4.62, 43.58], [-1.54, 3.09, 43.58], [-6.86, 2.07, 42.69], [-2.42, 0.53, 42.69], [-5.97, -2.54, 42.69], [-3.31, 5.14, 42.69], [-6.86, 2.07, 39.86], [-2.42, 0.53, 39.86], [-5.97, -2.54, 39.86], [-3.31, 5.14, 39.86], [-6.87, -5.1, 39.03], [-4.19, 2.58, 39.04], [-7.75, -0.5, 39.02], [-3.31, -2.03, 38.9], [-7.0, -4.98, 36.22], [-4.01, 2.64, 36.23], [-7.77, -0.65, 36.2], [-3.28, -2.0, 36.06], [-1.54, 3.1, 35.02], [-6.02, 4.57, 35.32], [-2.33, 7.69, 35.22], [-5.11, 0.11, 35.26], [-6.81, 2.11, 34.18]], "relaxed_positions_A": [[-3.55, -2.05, 6.59], [-5.33, -1.02, 8.38], [-3.55, -2.05, 10.18], [-5.32, -1.02, 13.66], [-3.55, -2.05, 15.45], [-5.32, -1.02, 17.25], [-3.55, -2.05, 20.77], [-5.32, -1.02, 22.57], [-3.55, -2.05, 24.37], [-5.31, -1.04, 27.83], [-3.53, -2.05, 29.62], [-5.3, -1.05, 31.43], [-5.32, 1.02, 6.59], [-7.1, 2.05, 8.38], [-5.32, 1.02, 10.18], [-7.09, 2.05, 13.66], [-5.32, 1.02, 15.45], [-7.09, 2.05, 17.25], [-5.32, 1.02, 20.77], [-7.09, 2.05, 22.57], [-5.32, 1.02, 24.37], [-7.08, 2.04, 27.86], [-5.27, 0.99, 29.63], [-7.07, 2.05, 31.33], [-1.78, 1.02, 6.59], [-3.55, 2.05, 8.38], [-1.78, 1.02, 10.18], [-3.55, 2.05, 13.66], [-1.77, 1.02, 15.45], [-3.55, 2.05, 17.25], [-1.77, 1.02, 20.77], [-3.55, 2.05, 22.57], [-1.77, 1.02, 24.37], [-3.52, 2.04, 27.84], [-1.75, 1.02, 29.64], [-3.53, 2.04, 31.44], [-3.55, 4.09, 6.59], [-5.33, 5.12, 8.38], [-3.55, 4.09, 10.18], [-5.32, 5.12, 13.66], [-3.55, 4.09, 15.45], [-5.32, 5.12, 17.25], [-3.55, 4.09, 20.77], [-5.32, 5.12, 22.57], [-3.55, 4.09, 24.37], [-5.29, 5.12, 27.83], [-3.53, 4.08, 29.64], [-5.29, 5.13, 31.42], [-7.1, 4.09, 6.59], [-7.1, -4.09, 8.38], [-7.1, 4.09, 10.18], [-7.09, -4.09, 13.66], [-7.09, 4.09, 15.45], [-7.09, -4.09, 17.25], [-7.09, 4.09, 20.77], [-7.09, -4.09, 22.57], [-7.09, 4.09, 24.37], [-7.08, -4.09, 27.84], [-7.07, 4.13, 29.62], [-7.07, -4.09, 31.44], [-7.1, -2.05, 6.59], [-1.78, 5.12, 8.38], [-7.1, -2.05, 10.18], [-1.77, 5.12, 13.66], [-7.09, -2.05, 15.45], [-1.77, 5.12, 17.25], [-7.09, -2.05, 20.77], [-1.77, 5.12, 22.57], [-7.09, -2.05, 24.37], [-1.77, 5.11, 27.84], [-7.09, -2.05, 29.64], [-1.77, 5.11, 31.44], [-1.78, 7.17, 6.59], [-1.78, -1.02, 8.38], [-1.78, 7.16, 10.18], [-1.77, -1.02, 13.66], [-1.77, 7.17, 15.45], [-1.77, -1.02, 17.25], [-1.77, 7.17, 20.77], [-1.77, -1.02, 22.57], [-1.77, 7.17, 24.37], [-1.77, -1.02, 27.83], [-1.8, 7.15, 29.63], [-1.79, -1.02, 31.43], [-1.41, 2.94, 53.92], [-6.19, 4.6, 53.92], [-2.37, 7.91, 53.92], [-3.32, 5.15, 53.89], [-5.9, -2.29, 53.91], [-2.69, 0.49, 53.91], [-6.7, 1.89, 53.92], [-3.31, 5.14, 51.03], [-5.97, -2.52, 51.08], [-2.44, 0.54, 51.08], [-6.85, 2.06, 51.08], [-3.31, -2.02, 50.17], [-7.75, -0.49, 50.17], [-4.2, 2.59, 50.17], [-6.86, -5.09, 50.17], [-3.31, -2.02, 47.33], [-7.75, -0.49, 47.33], [-4.2, 2.58, 47.33], [-6.86, -5.09, 47.33], [-5.09, 0.03, 46.45], [-2.43, 7.7, 46.45], [-5.97, 4.63, 46.45], [-1.54, 3.1, 46.45], [-5.09, 0.02, 43.62], [-2.43, 7.7, 43.62], [-5.97, 4.63, 43.62], [-1.54, 3.1, 43.62], [-6.86, 2.07, 42.73], [-2.43, 0.54, 42.73], [-5.97, -2.53, 42.73], [-3.31, 5.14, 42.73], [-6.86, 2.07, 39.9], [-2.43, 0.54, 39.9], [-5.97, -2.53, 39.9], [-3.31, 5.14, 39.9], [-6.87, -5.09, 39.07], [-4.19, 2.59, 39.08], [-7.75, -0.49, 39.06], [-3.31, -2.02, 38.9], [-7.02, -4.99, 36.27], [-4.01, 2.64, 36.28], [-7.77, -0.66, 36.26], [-3.29, -2.02, 36.03], [-1.54, 3.1, 35.04], [-6.03, 4.55, 35.36], [-2.32, 7.69, 35.28], [-5.12, 0.13, 35.31], [-6.82, 2.1, 34.17]], "largest_force_eV_per_A": 0.024}, "notes_on_the_results": {"warnings": ["CdTe's bare levels, and so the dipole, are those of its partly filled plane, and may be far from a real surface's. So may the line-up, where the crystals hardly bond.", "The joined cell has rearranged, moving an atom of Cd in CdTe by 3.2 Å, and another search could end elsewhere.", "Alone, the slab of CdTe has rearranged, moving an atom of Cd by 3.3 Å, much as in the joined cell. Its bare levels are that slab's, and the work is measured against it."]}, "run_times": ["structure search with the learned potential PET-MAD and D3 (132 atoms): 188 s on 16 vCPUs (AMD EPYC).", "r²SCAN+rVV10 potentials and edges of a bulk crystal in our DFT code, 2 runs (2 to 6 atoms): 4 s each on 16 vCPUs (AMD EPYC).", "HSE06 band edges of a bulk crystal in our DFT code, 2 runs (2 to 6 atoms): 9 to 31 s each on 16 vCPUs (AMD EPYC, Intel Xeon).", "r²SCAN+rVV10 relaxation of a slab in our DFT code, 5 runs (48 to 132 atoms): 46 to 503 s each on 16 vCPUs (AMD EPYC, Intel Xeon).", "r²SCAN+rVV10 single point of a slab in our DFT code, 4 runs (48 to 132 atoms): 77 to 540 s each on 16 vCPUs (AMD EPYC, Intel Xeon).", "r²SCAN+rVV10 single point of a slab in our DFT code (132 atoms): 239 s on 60 vCPUs (AMD EPYC)."]}